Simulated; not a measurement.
{"formula": "Cm5Nb2O12", "space_group": "C2/m", "property": "magnetic ordering temperature, exchange couplings and magnons", "method": {"name": "r²SCAN fit to collinear orders' energies, with a classical Monte Carlo", "program": "The DFT code and UppASD 6.0.2", "known_error": "Our tests had too few crystals with such spins to give its error."}, "notes": ["These values belong to the calculated collinear order, which may well not be the real one, and another order would have others.", "The couplings are from the energies of collinear orders, with the relaxed crystal held. 59 runs were made, in cells of up to 38 atoms. The k-meshes have 32 to 72 points.", "The Curie–Weiss temperature is much rougher than an ordering temperature, and can have the wrong sign where couplings compete.", "With the same couplings, quantum spins S would have mean-field and Curie–Weiss temperatures (S + 1)/S times as large as these classical ones.", "An element's sites are numbered as they come in the structure.", "The remaining notes are on the crystal's structure and ground state.", "Nearly all the compounds of Cm from which the hull is built are copies of like elements' compounds, so a missing competing phase is likelier than usual.", "r²SCAN can choose the wrong magnetic order, or give one to a crystal that really has none."], "caution": "Some of these results are doubtful; see the notes after them.", "structure": {"cell": {"a": 12.667, "b": 6.014, "c": 7.61, "beta": 107.48}, "sites": [["Cm", "2a", 0, 0, 0], ["Cm", "4i", 0.3042, 0, 0.139], ["Cm", "4i", 0.3082, 0, 0.6713], ["Nb", "4h", 0, 0.2348, 0.5], ["O", "4i", -0.0003, 0, 0.3093], ["O", "4i", 0.499, 0, 0.6801], ["O", "8j", 0.1549, 0.2509, 0.0762], ["O", "8j", 0.1614, 0.2622, 0.5812]], "relaxed_in": "r²SCAN", "starting_structure": "a guess, made by putting other elements into another crystal's structure, with its cell estimated from like compounds, by learned potentials and a fit to DFT's volumes"}, "values": {"neel_temperature_K": null}, "ground_state": {"method": "r²SCAN", "program": "dft", "energy_above_hull_meV_per_atom": 1, "magnetic_order": "antiferromagnetic", "kind_of_order_is_decided_in_this_method": false}, "notes_on_the_results": {"notes": ["The fit is too poor for any of the figures below to be given as a value. Such a misfit comes from couplings of more than two spins, from orbitals that are filled differently in different orders, or from longer couplings than could be fitted.", "They are fitted to E = −Σ J e·e over pairs of unit vectors, so a positive J favours parallel spins. There are 7 couplings, out to 4.2 Å, which take in those of longer bonds. Of the couplings, 6 are too small to tell from none, and taken as none. The fit misses the energies by 12 meV per spin, where those energies span 41 meV per spin. The spins are Cm1 6.3, Cm2 6.8 and Cm3 6.9 μB, by the orders' net moments. Spin–orbit coupling is left out, and the functional describes the f moments of Cm badly, so what follows may be far from the truth.", "The chief couplings in meV, each with the first atom's number of such neighbours and how their spins lie: Cm2–Cm3 −9.0 (1 at 3.57 Å, opposed).", "All of one atom's couplings add up to: Cm1 0.00, Cm2 +8.96, Cm3 +8.96 meV. In such a sum each counts as positive where it favours this order. In the model, parallel spins lie 7.2 meV per spin above this order, with the structure held.", "In the model this order is stable against every small turn, so no spiral, canting or other order lies lower.", "In a classical Monte Carlo (UppASD) it is disordered even at a twenty-fifth of the 35 K of mean field, so no ordering temperature or magnons are given. Its couplings of over a twentieth of the strongest join the spins only into small groups. The Curie–Weiss temperature is −29 K for these classical spins.", "The remaining notes are on the crystal's structure and ground state.", "The magnetic order is undecided, since the lowest states are too close to rank with confidence.", "The gap depends on the order: in r²SCAN and on the same k-points, another state, with a net moment of 6.0 μB per formula unit, has a gap that is 0.19 eV narrower.", "At its size, the gap in r²SCAN is typically 20 to 40% too narrow, by our tests, and can be under half the real one."]}, "run_times": {"this_property": ["r²SCAN single point, 59 runs (spin-polarised): from 22 s (19 atoms, 72 k-points) to 4.6 min (38 atoms, 36 k-points) on 16 vCPUs, summing to 1.9 h.", "UppASD, classical Heisenberg Monte Carlo temperature scan with the model's ground state and spin waves (10 spins and 4 couplings per cell, supercells of some thousands of spins): 7 s on 16 vCPUs (AMD EPYC).", "Together these used 31 vCPU-hours."]}}